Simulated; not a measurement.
{"formula": "YAg2Al5", "space_group": "Immm", "property": "orbital make-up of the electronic states", "method": {"name": "r²SCAN, with Löwdin's projections of the states", "program": "our DFT code", "known_error": "In our tests on 61 crystals, our DFT code and VASP agreed within 0.05 eV on a centre and 1 point on a share nine times in ten, but another choice of orbitals often changes a share by 10 to 60% of itself, and typically moves a centre by 0.1 eV, or by 0.3 for an early metal's d and 0.7 for a metal's p."}, "notes": ["Our DFT code projects the states on free atoms' orbitals, made orthogonal by Löwdin's method, and our own script averages over energy, so counts and shares are approximate.", "A shell's centre is the mean energy of the middle 80% of its filled states, over all its element's atoms, and its marks are the means around their 10% and 90% points. Its count includes its share of the bonds, so a formally empty shell has one too.", "Energies are from the Fermi level, and states are counted down to −12 eV, or −17 for Y 4d and Al 3p. A shell may have gaps between its marks, so its centre is a mean and needn't be a level. Weight in a distant band can pull a mark far out, and the centre too.", "Densities of states are of both spins, and are converged to about 5%, except beside narrow peaks and in dips. Those at the Fermi level are averaged over about 0.1 eV, so beside a steep edge they take in its tail.", "The rest of the states lies in shells that aren't named, such as most elements' outer s, or in no orbital, as between the atoms. Most metals' empty p shells aren't projected on, so their neighbours' counts and shares take in part of that weight.", "The d shell of Y is wide enough to take in part of the neighbours' states, so its weight in the filled states and at the Fermi level can be too high."], "values": {"filled_shells": {"Y 4d": {"electrons_per_atom": 2.1, "centre_eV": -2.48, "lower_mark_eV": -6.4, "upper_mark_eV": -0.4}, "Ag 4d": {"electrons_per_atom": 9.7, "centre_eV": -6.55, "lower_mark_eV": -7.2, "upper_mark_eV": -5.2}, "Al 3p": {"electrons_per_atom": 2.3, "centre_eV": -3.91, "lower_mark_eV": -8.1, "upper_mark_eV": -1.0}}, "states_at_the_fermi_level_per_eV_per_atom": 0.27, "mean_states_per_eV_per_atom_in_ranges_from_the_fermi_level": {"−1.5 to 0 eV": 0.29, "−0.3 to 0 eV": 0.3, "0 to 0.3 eV": 0.23, "0 to 1.5 eV": 0.44}, "shares_at_the_fermi_level_percent": {"Al 3p": 46, "Y 4d": 23, "Ag 4d": 4, "the rest": 27}, "states_at_the_fermi_level_per_eV_per_atom_of_its_element": {"Y 4d": 0.49, "Ag 4d": 0.043, "Al 3p": 0.2}}, "structure": {"cell": {"a": 4.04, "b": 7.443, "c": 9.933}, "sites": [["Y", "2a", 0, 0, 0], ["Ag", "4j", 0.5, 0, 0.2405], ["Al", "2d", 0.5, 0, 0.5], ["Al", "8l", 0, 0.186, 0.3594]], "relaxed_in": "r²SCAN", "starting_structure": "a guess, made by putting other elements into a known structure and scaling its cell"}, "ground_state": {"method": "r²SCAN", "program": "our DFT code", "energy_above_hull_meV_per_atom": 58, "magnetic_order": "none"}, "notes_on_the_results": {"notes": ["Within 1.5 eV of the Fermi level the density of states, per eV and atom and averaged over about 0.1 eV, is highest (0.70) at the upper end of that range. Within 1.5 eV of the Fermi level it is lowest (0.22) at +0.20 eV."]}, "run_times": {"this_property": ["Our DFT code, r²SCAN single point with density of states (8 atoms, 10×10×10 k-mesh, 19×19×19 k-mesh for the density of states): 25 s on 16 vCPUs (AMD EPYC)."]}}